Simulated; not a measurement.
{"formula": "Rb2Sc3F11", "space_group": "P2_1/m", "property": "orbital make-up of the electronic states", "method": {"name": "r²SCAN, with Löwdin's projections of the states", "program": "our DFT code", "known_error": "In our tests on 61 crystals, our DFT code and VASP agreed within 0.05 eV on a centre and 1 point on a share nine times in ten, but another choice of orbitals often changes a share by 10 to 60% of itself, and typically moves a centre by 0.1 eV, or by 0.3 for an early metal's d and 0.7 for a metal's p."}, "notes": ["Our DFT code projects the states on free atoms' orbitals, made orthogonal by Löwdin's method, and our own script averages over energy, so counts and shares are approximate.", "A shell's centre is the mean energy of the middle 80% of its filled states, over all its element's atoms, and its marks are the means around their 10% and 90% points. Its count includes its share of the bonds, so a formally empty shell has one too.", "What a shell has below the lowest energy that is counted, as in the 2s bands of N, O and F, is left out, so its count can be short.", "Energies are from the valence-band top, and states are counted down to −12 eV, or −17 for Rb 4p. A shell may have gaps between its marks, so its centre is a mean and needn't be a level. Weight in a distant band can pull a mark far out, and the centre too.", "The shares of the highest filled and the lowest empty state are means over any states that are degenerate with them. Those within 0.3 eV can differ, since a flatter band nearby can outweigh that state.", "The rest of the states lies in shells that aren't named, such as most elements' outer s, or in no orbital, as between the atoms. Most metals' empty p shells aren't projected on, so their neighbours' counts and shares take in part of that weight.", "The d shell of Sc is wide enough to take in part of the neighbours' states, so its weight in the filled states can be too high.", "These states are calculated without spin–orbit coupling, which would split Rb 4p.", "The remaining notes are on the crystal's structure and ground state.", "The gap of a halide in r²SCAN is typically 25 to 35% too narrow, by our tests."], "structure": {"cell": {"a": 6.538, "b": 8.014, "c": 9.816, "beta": 108.62}, "sites": [["Rb", "2e", 0.3889, 0.25, 0.8157], ["Rb", "2e", 0.5769, 0.25, 0.2026], ["Sc", "2a", 0, 0, 0], ["Sc", "4f", 0.2194, 0.5018, 0.4368], ["F", "2e", 0.0842, 0.25, 0.0233], ["F", "2e", 0.2154, 0.25, 0.4178], ["F", "2e", 0.7643, 0.25, 0.5284], ["F", "4f", 0.1155, 0.5303, 0.2168], ["F", "4f", 0.1171, 0.0121, 0.62], ["F", "4f", 0.2891, 0.5449, 0.9875], ["F", "4f", 0.4976, 0.018, 0.6195]], "relaxed_in": "r²SCAN", "starting_structure": "a guess, made by putting other elements into another crystal's structure, and relaxing or resizing it with learned potentials"}, "values": {"filled_shells": {"Rb 4p": {"electrons_per_atom": 6.0, "centre_eV": -6.72, "lower_mark_eV": -7.0, "upper_mark_eV": -6.5}, "Sc 3d": {"electrons_per_atom": 1.0, "centre_eV": -2.42, "lower_mark_eV": -3.4, "upper_mark_eV": -1.1}, "F 2p": {"electrons_per_atom": 5.6, "centre_eV": -1.61, "lower_mark_eV": -3.0, "upper_mark_eV": -0.4}}, "shares_within_0.3_eV_of_the_valence_band_top_percent": {"F 2p": 98, "Sc 3d": 1, "the rest": 1}, "shares_within_0.3_eV_of_the_conduction_band_bottom_percent": {"Sc 3d": 96, "F 2p": 3, "the rest": 1}, "shares_of_the_highest_filled_state_percent": {"F 2p": 98, "the rest": 1}, "shares_of_the_lowest_empty_state_percent": {"Sc 3d": 98, "F 2p": 2}}, "ground_state": {"method": "r²SCAN", "program": "our DFT code", "energy_above_hull_meV_per_atom": 5, "magnetic_order": "none"}, "notes_on_the_results": {"notes": ["The highest energy at which Rb 4p holds most of the states is −6.42 eV, and the next band begins 2.45 eV above that."]}, "run_times": {"this_property": ["Our DFT code, r²SCAN single point with density of states (32 atoms, 36 k-points, 378-point k-mesh for the density of states): 1.7 min on 16 vCPUs (Intel Xeon)."]}}